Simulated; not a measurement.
{"material": "I4/mmm TiH₂(112) on C2/m Ga₂O₃(100)", "family": "metals on semiconductors and insulators", "design": {"substrate": "Ga2O3", "film": "TiH2", "fit": 1}, "method": "One abrupt interface between two stoichiometric slabs in vacuum, at 0 K, with the film strained to the substrate. Indices are on the axes of each space group's standard setting. Each crystal was relaxed beforehand in r²SCAN+rVV10 in VASP. The learned potential PET-MAD ranked its faces and endings, and with D3 chose the arrangement, and but for magnetic metals and some other magnets set the film's thinning and inner displacements and each slab's far face, which DFT holds as they are. r²SCAN+rVV10 in our DFT code (PAW, 480 eV, dipole correction) relaxed up to 6 Å on each side of the interface, and the same atoms of each slab alone, for up to three pairs of endings. The values are those of the pair with the highest work of separation less the cost of its two cuts, which is the potential's less what the bare slabs gain in DFT. Band edges are those of the unstrained bulk crystals in HSE06, plus any spin–orbit shift from r²SCAN in VASP, lined up by the atoms' potentials in each slab's middle, and followed to the interface along any field there.", "check_against_measurements": {"summary": "The barriers were compared with published measurements on 249 pairs, whatever face was measured and with a pair's two barriers related by its measured gap, and were 0.45 eV off for electrons and 0.53 for holes (root mean square), with the largest misses on wide gaps. Their differences between two substrates under one metal beat predicting none, though for electrons only narrowly without the gaps of over 5 eV, but those between two metals on one substrate didn't: they were 0.44 eV off against 0.38, though 70% of those measured at 0.2 eV or more had the right sign. The works were compared with those of 62 pairs, mostly from liquid drops on ceramics or glass and then raised by 28% (the median by which the solid metals' calculated surface energies exceed their liquids' measured surface tensions), and were 0.76 J/m² too high on average, most of all on nitrides, SiC and diamond, and their differences were worse than predicting none (1.04 against 0.54 J/m²). The dipole is unchecked. Where two metals' barriers were calculated to differ by 0.65 eV or more, the measured difference was typically a third of that, so a ranking of metals is the calculation's, and may not hold in real contacts. The 25 electron barriers that were calculated at 0.6 eV or less, with 1.5 eV or more for holes, were 0.5 eV too low on average. About a fifth of the library was added after this comparison: most of its magnets, ordered alloys and semimetals, every crystal of over 24 atoms, and those with Pr, Nd or a noble gas. Eleven electron barriers with those metals, seven of them Cr's, were then 0.77 eV off, or 0.43 without Cr on BN, which was 2.2 eV too low. Three more were stopped unfinished.", "properties": {"electron barrier": {"bar": "missed, with an error in a change of substrate of 0.63 eV, against a bar of 0.40 and 1.31 for predicting no change", "least_change_taken_as_resolved": "0.65 eV"}, "hole barrier": {"bar": "missed, with an error in a change of substrate of 0.80 eV, against a bar of 0.40 and 1.71 for predicting no change", "least_change_taken_as_resolved": "0.8 eV"}}, "failed": {"a barrier's change between two metals on one substrate": "an error of 0.44 eV, against a bar of 0.40 and 0.38 for predicting no change", "work of separation": "an error in a change of 1.04 J/m², against a bar of 0.45 and 0.54 for predicting no change"}}, "known_limit": "Against measurements of liquid metals on crystals with a gap, this method's works of separation did worse than predicting no change. They are those of ideal, clean faces, and can be many times the measured ones, above all on diamond, SiC and nitrides. Our DFT code often warns that a k-mesh, which is shifted off Γ, lacks the crystal's symmetry. For 107 bulk crystals with that warning, the HSE06 gaps were within 0.1 eV of VASP's. Its effect on the slabs is untested.", "warnings": ["Nothing tests how far the two crystals would react in time, or whether this interface could be grown. Other faces, endings or oxygen contents can give very different values."], "caution": "Some of these results are doubtful; see the notes after them.", "substrate": {"formula": "Ga2O3", "space_group": "C2/m", "lattice_lengths_A": [12.235, 3.04, 5.807], "face": "(100)", "cells_in_the_ending": 1, "outer_planes_before_relaxing": "GaO₂, Ga at 1.0 Å, O₂ at 2.1 Å", "on_the_relaxed_bare_face": "each element's outermost atom lies at a depth of 0.0 Å for O and 0.3 Å for Ga", "hse06_gap_eV": 4.17, "r2scan_rvv10_gap_without_spin_orbit_coupling_eV": 2.97, "spin_orbit_coupling_included": true, "bare_ionisation_energy_eV": 8.14, "bare_electron_affinity_eV": 3.97}, "film": {"formula": "TiH2", "space_group": "I4/mmm", "lattice_lengths_A": [3.194, 3.194, 4.168], "face": "(112)", "cells_in_the_ending": 1, "outer_planes_before_relaxing": "TiH₂, TiH₂ at 1.5 Å", "on_the_relaxed_bare_face": "each element's outermost atom lies at a depth of 0.0 Å for H and 0.3 Å for Ti", "note": "The lattice lengths are the unstrained crystal's, and the bare levels the strained film's.", "bare_work_function_eV": 3.14}, "fit": "4 cells of TiH₂(112) on 3 of Ga₂O₃(100), with [11-1] along [010], in 53.0 Å² and 204 atoms; the film is strained by −1.1% and −3.6% in the plane and +2.9% along its normal", "values": {"electron_barrier_eV": -0.14, "hole_barrier_eV": 4.31, "work_of_separation_J_per_m2": 1.58, "shortest_distance_across_A": 2.01, "interface_dipole_eV": -0.69}, "standard_errors": {"electron_barrier_eV": 0.2, "hole_barrier_eV": 0.2, "interface_dipole_eV": 0.2}, "definitions": {"electron_barrier_eV": "The substrate's conduction edge less the Fermi level.", "hole_barrier_eV": "The Fermi level less the substrate's valence edge.", "work_of_separation_J_per_m2": "The energy to part the interface into two relaxed slabs, with the film still strained.", "shortest_distance_across_A": "The shortest distance between an atom of the substrate and one of the film.", "interface_dipole_eV": "How far joining raises the film's levels against the substrate's, from where a common vacuum level puts them.", "standard_errors": "Rough allowances for tied endings, a field in a slab, charge in r²SCAN's bands or a semimetal's gap on the k-mesh. They aren't statistical, and leave out the method's own error."}, "search": ["the learned potential PET-MAD, with D3's dispersion, relaxed 32 placings, and has a work of separation of 1.80 J/m² for this one", "Ga₂O₃ ends, before relaxing and in one cell of its face, in GaO₂, Ga at 1.0 Å, O₂ at 2.1 Å", "TiH₂ ends, before relaxing and in one cell of its face, in TiH₂, TiH₂ at 1.5 Å"], "other_endings": [], "bonding": "shortest distance across 2.01 Å (H–Ga, the film's atom first); contacts within 1.17 times their covalent radii and 0.7 Å of both atoms' shortest: Ti–O 11.3 per nm² at 2.09–2.50 Å, Ti–Ga 5.7 per nm² at 2.69–3.07 Å", "structure": {"cell_A": [[3.04, 0.0, 0.0], [0.0, 17.421, 0.0], [0.0, 0.0, 48.0]], "symbols": "O O Ga Ga O O Ga Ga O O O O Ga Ga O O Ga Ga O O O O Ga Ga O O Ga Ga O O O O Ga Ga O O Ga Ga O O O O Ga Ga O O Ga Ga O O O O Ga Ga O O Ga Ga O O O O Ga Ga O O Ga Ga O O O O Ga Ga O O Ga Ga O O O O Ga Ga O O Ga Ga O O O O Ga Ga O O Ga Ga O O O O Ga Ga O O Ga Ga O O O O Ga Ga O O Ga Ga O O Ti H H Ti H H Ti H H Ti H H Ti H H Ti H H Ti H H Ti H H Ti H H Ti H H Ti H H Ti H H Ti H H Ti H H Ti H H Ti H H Ti H H Ti H H Ti H H Ti H H Ti H H Ti H H Ti H H Ti H H Ti H H Ti H H Ti H H Ti H H", "substrate_atoms": 120, "positions_from_the_learned_potential_A": [[1.52, 1.22, 7.35], [1.52, 4.52, 7.37], [3.04, 5.78, 7.63], [1.52, 2.87, 8.23], [3.04, 2.85, 9.29], [3.04, 17.41, 9.52], [1.52, 5.77, 10.53], [3.04, 2.96, 11.24], [1.52, 4.15, 11.37], [1.52, 1.57, 11.44], [0.0, 2.75, 13.26], [3.04, 0.14, 13.35], [1.52, 1.35, 13.43], [0.0, 4.34, 14.24], [1.52, 4.3, 15.28], [1.52, 1.48, 15.36], [0.0, 1.44, 16.4], [1.52, 4.43, 17.21], [0.0, 5.64, 17.29], [0.0, 3.03, 17.37], [1.52, 4.21, 19.2], [1.52, 1.6, 19.29], [0.0, 2.81, 19.37], [1.52, 5.8, 20.18], [0.0, 5.76, 21.22], [0.0, 2.94, 21.3], [1.52, 2.9, 22.34], [3.04, 0.08, 23.15], [1.52, 1.29, 23.23], [1.52, 4.49, 23.32], [0.0, 5.66, 25.18], [3.04, 3.05, 25.26], [1.52, 4.26, 25.24], [3.04, 1.45, 26.13], [1.52, 1.47, 27.22], [1.52, 4.37, 27.19], [0.0, 4.35, 28.16], [1.52, 1.56, 29.12], [0.0, 2.85, 29.28], [3.04, 0.18, 29.27], [1.52, 7.03, 7.35], [1.52, 10.33, 7.37], [3.04, 11.58, 7.63], [1.52, 8.67, 8.23], [3.04, 8.66, 9.29], [3.04, 5.8, 9.52], [1.52, 11.58, 10.53], [3.04, 8.76, 11.24], [1.52, 9.96, 11.37], [1.52, 7.38, 11.44], [0.0, 8.56, 13.26], [3.04, 5.95, 13.35], [1.52, 7.16, 13.43], [0.0, 10.15, 14.24], [1.52, 10.11, 15.28], [1.52, 7.29, 15.36], [0.0, 7.25, 16.4], [1.52, 10.24, 17.21], [0.0, 11.45, 17.29], [0.0, 8.84, 17.37], [1.52, 10.01, 19.2], [1.52, 7.41, 19.29], [0.0, 8.62, 19.37], [1.52, 11.61, 20.18], [0.0, 11.56, 21.22], [0.0, 8.75, 21.3], [1.52, 8.71, 22.34], [3.04, 5.89, 23.15], [1.52, 7.1, 23.23], [1.52, 10.3, 23.32], [0.0, 11.44, 25.16], [0.0, 8.85, 25.29], [1.52, 10.06, 25.29], [3.04, 7.24, 26.13], [1.52, 7.18, 27.21], [1.52, 10.14, 27.29], [3.04, 10.17, 28.31], [1.52, 7.13, 29.12], [3.04, 8.52, 29.26], [0.0, 5.84, 29.29], [1.52, 12.83, 7.35], [1.52, 16.14, 7.37], [3.04, 17.39, 7.63], [1.52, 14.48, 8.23], [3.04, 14.47, 9.29], [3.04, 11.61, 9.52], [1.52, 17.38, 10.53], [3.04, 14.57, 11.24], [1.52, 15.77, 11.37], [1.52, 13.19, 11.44], [0.0, 14.36, 13.26], [3.04, 11.75, 13.35], [1.52, 12.97, 13.43], [0.0, 15.96, 14.24], [1.52, 15.91, 15.28], [1.52, 13.1, 15.36], [0.0, 13.06, 16.4], [1.52, 16.04, 17.21], [0.0, 17.26, 17.29], [0.0, 14.65, 17.37], [1.52, 15.82, 19.2], [1.52, 13.21, 19.29], [0.0, 14.42, 19.37], [1.52, 17.41, 20.18], [0.0, 17.37, 21.22], [0.0, 14.56, 21.3], [1.52, 14.51, 22.34], [3.04, 11.7, 23.15], [1.52, 12.91, 23.23], [1.52, 16.11, 23.32], [3.04, 17.29, 25.2], [3.04, 14.71, 25.24], [1.52, 15.91, 25.3], [3.04, 13.07, 26.02], [1.52, 13.04, 27.05], [1.52, 16.02, 27.29], [0.0, 15.96, 28.31], [1.52, 13.06, 28.93], [0.0, 14.33, 29.2], [0.0, 11.79, 29.22], [0.41, 17.41, 40.27], [1.93, 16.32, 40.65], [1.93, 14.14, 40.65], [1.89, 15.23, 39.04], [0.37, 14.17, 38.91], [0.37, 16.29, 38.91], [0.3, 17.41, 37.41], [1.82, 16.29, 37.44], [1.82, 14.17, 37.44], [1.71, 15.23, 35.87], [0.19, 14.12, 35.87], [0.19, 16.35, 35.87], [0.09, 17.41, 34.33], [1.61, 16.3, 34.31], [1.61, 14.16, 34.29], [1.55, 15.22, 32.71], [0.03, 14.11, 32.72], [0.03, 16.3, 32.8], [3.03, 17.4, 31.33], [1.52, 16.29, 31.1], [1.53, 14.13, 31.21], [0.41, 13.05, 40.27], [1.93, 11.97, 40.65], [1.93, 9.78, 40.65], [1.89, 10.88, 39.04], [0.37, 9.82, 38.91], [0.37, 11.93, 38.91], [0.3, 13.05, 37.41], [1.82, 11.93, 37.44], [1.82, 9.82, 37.44], [1.71, 10.88, 35.87], [0.19, 9.76, 35.87], [0.19, 11.99, 35.87], [0.09, 13.06, 34.28], [1.61, 11.94, 34.29], [1.61, 9.81, 34.3], [1.55, 10.89, 32.71], [0.03, 9.81, 32.8], [0.03, 12.0, 32.72], [0.0, 13.06, 31.12], [1.53, 11.99, 31.21], [1.52, 9.82, 31.09], [0.41, 8.7, 40.27], [1.93, 7.61, 40.65], [1.93, 5.43, 40.65], [1.89, 6.52, 39.04], [0.37, 5.46, 38.91], [0.37, 7.58, 38.91], [0.3, 8.7, 37.41], [1.82, 7.58, 37.44], [1.82, 5.46, 37.44], [1.71, 6.52, 35.87], [0.19, 5.41, 35.87], [0.19, 7.64, 35.87], [0.09, 8.7, 34.33], [1.61, 7.59, 34.3], [1.62, 5.46, 34.29], [1.55, 6.5, 32.72], [0.03, 5.41, 32.73], [0.03, 7.6, 32.78], [3.03, 8.71, 31.32], [1.52, 7.54, 31.06], [1.53, 5.41, 31.2], [0.41, 4.34, 40.27], [1.93, 3.26, 40.65], [1.93, 1.07, 40.65], [1.89, 2.17, 39.04], [0.37, 1.11, 38.91], [0.37, 3.22, 38.91], [0.3, 4.34, 37.41], [1.82, 3.22, 37.44], [1.82, 1.11, 37.44], [1.71, 2.17, 35.87], [0.19, 1.05, 35.87], [0.19, 3.28, 35.87], [0.09, 4.35, 34.3], [1.62, 3.23, 34.29], [1.61, 1.1, 34.3], [1.55, 2.19, 32.72], [0.03, 1.1, 32.79], [0.03, 3.28, 32.73], [0.01, 4.35, 31.2], [1.53, 3.28, 31.2], [1.52, 1.15, 31.06]], "relaxed_positions_A": [[1.52, 1.22, 7.35], [1.52, 4.52, 7.37], [3.04, 5.78, 7.63], [1.52, 2.87, 8.23], [3.04, 2.85, 9.29], [3.04, 17.41, 9.52], [1.52, 5.77, 10.53], [3.04, 2.96, 11.24], [1.52, 4.15, 11.37], [1.52, 1.57, 11.44], [0.0, 2.75, 13.26], [3.04, 0.14, 13.35], [1.52, 1.35, 13.43], [0.0, 4.34, 14.24], [1.52, 4.3, 15.28], [1.52, 1.48, 15.36], [0.0, 1.44, 16.4], [1.52, 4.43, 17.21], [0.0, 5.64, 17.29], [0.0, 3.03, 17.37], [1.52, 4.21, 19.2], [1.52, 1.6, 19.29], [0.0, 2.81, 19.37], [1.52, 5.8, 20.18], [0.0, 5.76, 21.22], [0.0, 2.94, 21.3], [1.52, 2.9, 22.34], [3.04, 0.08, 23.15], [1.52, 1.29, 23.23], [1.52, 4.49, 23.32], [-0.0, 5.66, 25.14], [3.04, 3.04, 25.22], [1.52, 4.25, 25.27], [3.04, 1.45, 26.12], [1.52, 1.47, 27.19], [1.52, 4.37, 27.19], [-0.0, 4.35, 28.19], [1.52, 1.55, 29.11], [-0.0, 2.83, 29.27], [3.03, 0.18, 29.28], [1.52, 7.03, 7.35], [1.52, 10.33, 7.37], [3.04, 11.58, 7.63], [1.52, 8.67, 8.23], [3.04, 8.66, 9.29], [3.04, 5.8, 9.52], [1.52, 11.58, 10.53], [3.04, 8.76, 11.24], [1.52, 9.96, 11.37], [1.52, 7.38, 11.44], [0.0, 8.56, 13.26], [3.04, 5.95, 13.35], [1.52, 7.16, 13.43], [0.0, 10.15, 14.24], [1.52, 10.11, 15.28], [1.52, 7.29, 15.36], [0.0, 7.25, 16.4], [1.52, 10.24, 17.21], [0.0, 11.45, 17.29], [0.0, 8.84, 17.37], [1.52, 10.01, 19.2], [1.52, 7.41, 19.29], [0.0, 8.62, 19.37], [1.52, 11.61, 20.18], [0.0, 11.56, 21.22], [0.0, 8.75, 21.3], [1.52, 8.71, 22.34], [3.04, 5.89, 23.15], [1.52, 7.1, 23.23], [1.52, 10.3, 23.32], [0.0, 11.45, 25.14], [-0.0, 8.84, 25.23], [1.52, 10.05, 25.3], [3.04, 7.25, 26.12], [1.52, 7.19, 27.19], [1.52, 10.11, 27.25], [3.04, 10.16, 28.29], [1.52, 7.14, 29.11], [3.03, 8.52, 29.27], [-0.0, 5.87, 29.28], [1.52, 12.83, 7.35], [1.52, 16.14, 7.37], [3.04, 17.39, 7.63], [1.52, 14.48, 8.23], [3.04, 14.47, 9.29], [3.04, 11.61, 9.52], [1.52, 17.38, 10.53], [3.04, 14.57, 11.24], [1.52, 15.77, 11.37], [1.52, 13.19, 11.44], [0.0, 14.36, 13.26], [3.04, 11.75, 13.35], [1.52, 12.97, 13.43], [0.0, 15.96, 14.24], [1.52, 15.91, 15.28], [1.52, 13.1, 15.36], [0.0, 13.06, 16.4], [1.52, 16.04, 17.21], [0.0, 17.26, 17.29], [0.0, 14.65, 17.37], [1.52, 15.82, 19.2], [1.52, 13.21, 19.29], [0.0, 14.42, 19.37], [1.52, 17.41, 20.18], [0.0, 17.37, 21.22], [0.0, 14.56, 21.3], [1.52, 14.51, 22.34], [3.04, 11.7, 23.15], [1.52, 12.91, 23.23], [1.52, 16.11, 23.32], [3.04, 17.29, 25.15], [3.04, 14.7, 25.22], [1.52, 15.89, 25.31], [3.04, 13.07, 26.05], [1.52, 13.03, 27.06], [1.52, 16.06, 27.25], [0.0, 15.97, 28.28], [1.53, 13.06, 28.97], [0.01, 14.35, 29.13], [0.01, 11.77, 29.15], [0.41, 17.41, 40.38], [1.93, 16.33, 40.76], [1.93, 14.14, 40.76], [1.89, 15.23, 39.15], [0.37, 14.18, 39.02], [0.38, 16.29, 39.02], [0.3, 17.41, 37.52], [1.82, 16.29, 37.55], [1.82, 14.18, 37.55], [1.71, 15.24, 35.98], [0.19, 14.12, 35.98], [0.19, 16.35, 35.98], [0.09, 17.41, 34.43], [1.62, 16.29, 34.4], [1.62, 14.17, 34.38], [1.55, 15.21, 32.77], [0.04, 14.12, 32.79], [0.03, 16.32, 32.86], [3.02, 17.4, 31.37], [1.51, 16.28, 31.17], [1.54, 14.17, 31.24], [0.41, 13.06, 40.38], [1.93, 11.97, 40.76], [1.93, 9.78, 40.76], [1.89, 10.88, 39.15], [0.37, 9.82, 39.02], [0.38, 11.93, 39.02], [0.3, 13.06, 37.52], [1.82, 11.93, 37.55], [1.82, 9.82, 37.55], [1.71, 10.88, 35.98], [0.19, 9.77, 35.98], [0.19, 11.99, 35.98], [0.1, 13.06, 34.39], [1.62, 11.94, 34.38], [1.62, 9.82, 34.4], [1.55, 10.9, 32.77], [0.03, 9.79, 32.85], [0.04, 12.0, 32.79], [0.01, 13.05, 31.18], [1.54, 11.95, 31.25], [1.51, 9.84, 31.16], [0.41, 8.7, 40.38], [1.93, 7.62, 40.76], [1.93, 5.43, 40.76], [1.89, 6.52, 39.15], [0.37, 5.47, 39.02], [0.38, 7.58, 39.02], [0.3, 8.7, 37.52], [1.82, 7.58, 37.55], [1.82, 5.47, 37.55], [1.71, 6.52, 35.98], [0.19, 5.41, 35.98], [0.19, 7.64, 35.98], [0.09, 8.7, 34.43], [1.62, 7.58, 34.39], [1.62, 5.47, 34.38], [1.55, 6.51, 32.77], [0.04, 5.42, 32.81], [0.03, 7.62, 32.84], [3.02, 8.71, 31.36], [1.51, 7.53, 31.08], [1.53, 5.42, 31.24], [0.41, 4.35, 40.38], [1.93, 3.26, 40.76], [1.93, 1.07, 40.76], [1.89, 2.17, 39.15], [0.37, 1.11, 39.02], [0.38, 3.22, 39.02], [0.3, 4.35, 37.52], [1.82, 3.22, 37.55], [1.82, 1.11, 37.55], [1.71, 2.17, 35.98], [0.19, 1.06, 35.98], [0.19, 3.28, 35.98], [0.1, 4.35, 34.39], [1.62, 3.23, 34.38], [1.62, 1.12, 34.39], [1.55, 2.19, 32.77], [0.03, 1.08, 32.84], [0.04, 3.28, 32.8], [0.0, 4.35, 31.26], [1.53, 3.28, 31.24], [1.51, 1.16, 31.09]], "largest_force_eV_per_A": 0.036}, "notes_on_the_results": {"warnings": ["The Fermi level has reached r²SCAN's own conduction band, whose carriers hold it back, so the barriers are less sure. The edges are read just behind the relaxed atoms.", "A negative barrier's size isn't reliable, since the edges were corrected after the charge had settled, and the k-mesh misses the band's extremum. It means that there is little or no barrier, and that the other is about the gap."]}, "run_times": ["structure search with the learned potential PET-MAD and D3 (204 atoms): 532 s on 16 vCPUs (AMD EPYC).", "r²SCAN+rVV10 potentials and edges of a bulk crystal in our DFT code (10 atoms): 6 s on 16 vCPUs (AMD EPYC).", "HSE06 band edges of a bulk crystal in our DFT code (10 atoms): 10 s on 16 vCPUs (AMD EPYC).", "r²SCAN+rVV10 relaxation of a slab in our DFT code, 3 runs (84 to 204 atoms): 88 to 611 s each on 16 vCPUs (AMD EPYC, Intel Xeon).", "r²SCAN+rVV10 single point of a slab in our DFT code (204 atoms): 163 s on 60 vCPUs (AMD EPYC).", "r²SCAN+rVV10 single point of a slab in our DFT code, 2 runs (84 to 120 atoms): 46 to 174 s each on 16 vCPUs (AMD EPYC)."]}